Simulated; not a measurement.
{"property": "how strain changes a point defect's energies", "host": "zinc-blende ZnSe", "formula": "ZnSe", "defect": "Ti on a site of Zn", "symbol": "Ti_Zn", "method": "Plane-wave PAW DFT, in a supercell of 256 sites with one k-point away from Γ, Gaussian smearing of 0.01 eV and no symmetry, at 0 K and without vibrations, dispersion or spin–orbit coupling. Each charge starts from its own lowest site, structure and spin, which a search of many sites, rebonded shapes and random moves had found in r²SCAN and HSE06, without strain. HSE06 relaxed the atoms to 0.005 eV/Å without strain, and to 0.01 at each strain of the series. DD-r²SCAN and r²SCAN each moved the atoms again, without strain. Each method has its own lattice and elastic constants, and its cutoff's middle is 390 eV in HSE06, 450 eV in DD-r²SCAN and 450 eV in r²SCAN. DD-r²SCAN is a dielectric-dependent global hybrid on r²SCAN, whose 15.6% of exact exchange is the inverse of r²SCAN's optical permittivity. G₀W₀ gives only the slope of the host's gap, on r²SCAN's orbitals and lattice and among 6×6×6 k-points. Each relaxed cell was searched for lower electronic states, with an open shell's net spin held. A strained one starts from the unstrained structure and magnetic order, so another form may come lower under strain. Dipoles come from the stress less the perfect supercell's, averaged over the defect's own symmetry. Charged formation energies have Kumagai and Oba's correction, with r²SCAN's static permittivity and its slope in the strain. Their dipoles take the band edge's own slope, in place of the program's estimated offset.", "known_error": "Against measurements, and as a share of their mean size, HSE06 missed the volumes of 12 dopants in Si, Ge, GaAs and diamond by 20% on average, the pressure shifts of 16 levels in Si, Ge, GaAs and InP by 19%, and the traceless dipoles of 6 defects in Si and diamond by 26%, with every clear sign right. Most of those levels' shifts are largely the band's own. No other host was checked, and so no oxide or nitride.", "definitions": "Strain and stress are positive in tension. The conventional cell's a lies along x and its b in the plane of x and y, and tensors are listed as xx, yy, zz, yz, xz and xy. The elastic dipole is minus the formation energy's slope in the strain, with the atoms' chemical potentials fixed. The relaxation volume is that energy's slope in the pressure, where 1 Å³ is 6.24 meV/GPa. It's the crystal's change of volume at a fixed number of sites. An atom's listed neighbours are only its nearest, and may leave out bonds that are over about a tenth longer. A charged defect's values depend on where its electrons go, and have the Fermi level tied to the valence band's top unless they name the conduction band. Where a strain splits either edge, dipoles and slopes take its mean, while the series takes the highest valence state and the lowest conduction one. Under biaxial strain the crystal is a film on the named plane with a free face, and under uniaxial stress a bar along the named direction with free sides, both by linear elasticity. Slopes are for the printed orientation under each equivalent plane or direction. The series takes at each sign the one that lowers the energy most, as if the defect could turn. Each charge is oriented and turned by itself, so the difference of two charges' printed slopes needn't be a level's.", "notes": [], "host_crystal": {"space_group": "F-43m", "a_b_c_Å": {"HSE06": [5.701, 5.701, 5.701], "DD-r²SCAN": [5.664, 5.664, 5.664], "r²SCAN": [5.667, 5.667, 5.667]}, "volume_per_atom_Å3": {"HSE06": 23.16, "DD-r²SCAN": 22.71, "r²SCAN": 22.74}, "bulk_modulus_GPa": {"HSE06": 62, "DD-r²SCAN": 67, "r²SCAN": 65}, "elastic_constants_in_HSE06_GPa": {"C11": 87, "C12": 50, "C44": 40}, "band_gap_eV": {"HSE06": 2.34, "DD-r²SCAN": 2.82, "r²SCAN": 1.88}, "gap_under_pressure_meV_per_GPa": {"HSE06": 72.1, "DD-r²SCAN": 69.9, "r²SCAN": 65.6, "G₀W₀": 77.5}, "dipole_to_add_per_unit_charge_for_the_conduction_band_in_HSE06_eV": [4.5, 4.5, 4.5, 0.0, 0.0, 0.0]}, "states": [{"charge": 2, "net_spin_μB": 0, "structure_in_HSE06": {"point_group_within_0.04_Å": "-43m", "in_words": "One Ti has 4 Se at 2.41 Å, and lies on a site of Zn, which in the perfect crystal has 4 neighbours at a mean 2.47 Å.", "nearest_atoms_Å": ["Ti 0.00 0.00 0.00", "Se 1.39 1.39 1.39", "Se 1.39 -1.39 -1.39", "Se -1.39 1.39 -1.39", "Se -1.39 -1.39 1.39"]}, "Bader_charges_and_volumes_in_HSE06": "Ti +1.76 e and 11.4 Å³; the perfect host's Se -0.86 e and 31.6 Å³; the perfect host's Zn +0.86 e and 14.7 Å³", "elastic_dipole_eV": {"HSE06": [5.6, 5.6, 5.6, 0.0, 0.0, 0.0], "DD-r²SCAN": [6.0, 6.0, 6.0, 0.0, 0.0, 0.0], "r²SCAN": [5.9, 5.9, 5.9, 0.0, 0.0, 0.0]}, "relaxation_volume_Å3": {"HSE06": 14.3, "DD-r²SCAN": 14.4, "r²SCAN": 14.5}, "relaxation_volume_with_the_Fermi_level_at_the_conduction_band_Å3": {"HSE06": 37.5, "DD-r²SCAN": 36.8, "r²SCAN": 35.5}, "slopes_of_the_formation_energy": {"meV_per_%_of_biaxial_strain": {"(0 0 1), (0 1 0), (1 0 0)": {"HSE06": -47, "DD-r²SCAN": -49, "r²SCAN": -49}}, "meV_per_%_of_strain_under_uniaxial_stress": {"[1 1 0], [1 -1 0], [1 0 -1], [0 1 1], [0 1 -1], [1 0 1]": {"HSE06": -24, "DD-r²SCAN": -25, "r²SCAN": -25}}}}, {"charge": 1, "net_spin_μB": 1, "structure_in_HSE06": {"point_group_within_0.04_Å": "-42m", "in_words": "One Ti has 4 Se at 2.50 Å, and lies on a site of Zn, which in the perfect crystal has 4 neighbours at a mean 2.47 Å. The largest moments, in μB, are 0.94 on Ti.", "nearest_atoms_Å": ["Ti 0.00 0.00 0.00", "Se 1.43 1.43 1.46", "Se 1.43 -1.43 -1.47", "Se -1.43 1.43 -1.47", "Se -1.43 -1.43 1.46"]}, "Bader_charges_and_volumes_in_HSE06": "Ti +1.65 e and 12.7 Å³", "elastic_dipole_eV": {"HSE06": [3.3, 3.3, 4.1, 0.0, 0.0, 0.0], "DD-r²SCAN": [3.8, 3.8, 4.6, 0.0, 0.0, 0.0], "r²SCAN": [3.6, 3.6, 4.5, 0.0, 0.0, 0.0]}, "relaxation_volume_Å3": {"HSE06": 9.2, "DD-r²SCAN": 9.7, "r²SCAN": 9.7}, "relaxation_volume_with_the_Fermi_level_at_the_conduction_band_Å3": {"HSE06": 20.8, "DD-r²SCAN": 20.9, "r²SCAN": 20.2}, "slopes_of_the_formation_energy": {"meV_per_%_of_biaxial_strain": {"(0 0 1)": {"HSE06": -19, "DD-r²SCAN": -20, "r²SCAN": -20}, "(0 1 0), (1 0 0)": {"HSE06": -36, "DD-r²SCAN": -40, "r²SCAN": -39}}, "meV_per_%_of_strain_under_uniaxial_stress": {"[1 1 0], [1 -1 0]": {"HSE06": -9, "DD-r²SCAN": -10, "r²SCAN": -10}, "[1 0 -1], [0 1 1], [0 1 -1], [1 0 1]": {"HSE06": -18, "DD-r²SCAN": -20, "r²SCAN": -20}}}}, {"charge": 0, "net_spin_μB": 2, "structure_in_HSE06": {"point_group_within_0.04_Å": "-43m", "in_words": "One Ti has 4 Se at 2.58 Å, and lies on a site of Zn, which in the perfect crystal has 4 neighbours at a mean 2.47 Å. The largest moments, in μB, are 1.73 on Ti.", "nearest_atoms_Å": ["Ti 0.00 0.00 0.00", "Se 1.49 1.49 1.49", "Se 1.49 -1.49 -1.49", "Se -1.49 1.49 -1.49", "Se -1.49 -1.49 1.49"]}, "Bader_charges_and_volumes_in_HSE06": "Ti +1.36 e and 14.8 Å³", "elastic_dipole_eV": {"HSE06": [3.4, 3.4, 3.4, 0.0, 0.0, 0.0], "DD-r²SCAN": [3.8, 3.8, 3.8, 0.0, 0.0, 0.0], "r²SCAN": [3.4, 3.4, 3.4, 0.0, 0.0, 0.0]}, "relaxation_volume_Å3": {"HSE06": 8.7, "DD-r²SCAN": 9.2, "r²SCAN": 8.5}, "slopes_of_the_formation_energy": {"meV_per_%_of_biaxial_strain": {"(0 0 1), (0 1 0), (1 0 0)": {"HSE06": -29, "DD-r²SCAN": -32, "r²SCAN": -28}}, "meV_per_%_of_strain_under_uniaxial_stress": {"[1 1 0], [1 -1 0], [1 0 -1], [0 1 1], [0 1 -1], [1 0 1]": {"HSE06": -14, "DD-r²SCAN": -16, "r²SCAN": -14}}}}], "levels": [{"transition": "(+2/+1)", "above_the_valence_band_eV": {"HSE06": 0.32, "DD-r²SCAN": 0.45, "r²SCAN": 0.31}, "growth_of_its_distance_from_the_valence_band_meV_per_GPa": {"HSE06": -32, "DD-r²SCAN": -29, "r²SCAN": -30}, "growth_of_its_distance_from_the_conduction_band_meV_per_GPa": {"HSE06": 104, "DD-r²SCAN": 99, "r²SCAN": 96}}, {"transition": "(+1/0)", "above_the_valence_band_eV": {"HSE06": 1.37, "DD-r²SCAN": 1.45, "r²SCAN": 1.14}, "growth_of_its_distance_from_the_valence_band_meV_per_GPa": {"HSE06": -3, "DD-r²SCAN": -3, "r²SCAN": -7}, "growth_of_its_distance_from_the_conduction_band_meV_per_GPa": {"HSE06": 75, "DD-r²SCAN": 73, "r²SCAN": 73}}], "agreement_of_the_methods": "Each of the defect's volumes and slopes has 3 methods. Of the 17 that aren't close to zero, they agree on every sign, and their range is a median 8% of the largest size. They agree on the order of the charges' volumes.", "series_in_HSE06": {"hydrostatic_pressure": {"volume_change_%": [-1.5, 0.0, 1.5], "pressure_GPa": [0.97, 0.0, -0.9], "band_gap_eV": [2.405, 2.338, 2.271], "charge_+2": {"change_in_formation_energy_meV": [85, 0, -84], "the_same_at_the_conduction_band_meV": [220, 0, -217], "mean_distance_from_Ti_to_its_4_nearest_Se_Å": [2.403, 2.409, 2.415]}, "charge_+1": {"change_in_formation_energy_meV": [55, 0, -53], "the_same_at_the_conduction_band_meV": [122, 0, -119], "mean_distance_from_Ti_to_its_4_nearest_Se_Å": [2.487, 2.496, 2.505]}, "charge_0": {"change_in_formation_energy_meV": [52, 0, -50], "mean_distance_from_Ti_to_its_4_nearest_Se_Å": [2.564, 2.577, 2.59]}, "(+2/+1)_above_the_valence_band_eV": [0.293, 0.323, 0.355], "(+1/0)_above_the_valence_band_eV": [1.371, 1.374, 1.377]}, "biaxial_strain_on_(0 0 1)_unless_another_is_named": {"strain_%": [-2.0, -1.0, 0.0, 1.0, 2.0], "stress_GPa": [-1.68, -0.82, 0.0, 0.77, 1.49], "volume_change_per_unit_strain": 0.85, "band_gap_eV": [2.349, 2.346, 2.338, 2.247, 2.16], "rise_of_the_valence_top_beyond_its_mean_slope_meV": [60, 28, 0, 51, 98], "what_spin–orbit_coupling_would_add_to_that_rise_meV": [1, 0, 0, -23, -39], "charge_+2": {"change_in_formation_energy_meV": [203, 102, 0, 52, 91], "the_same_at_the_conduction_band_meV": [226, 118, 0, -129, -264], "mean_distance_from_Ti_to_its_4_nearest_Se_Å": [2.402, 2.405, 2.409, 2.412, 2.415]}, "charge_+1": {"plane": ["(0 0 1)", "(0 0 1)", null, "(0 1 0)", "(0 1 0)"], "change_in_formation_energy_meV": [90, 45, 0, 13, 17], "the_same_at_the_conduction_band_meV": [101, 54, 0, -78, -160], "mean_distance_from_Ti_to_its_4_nearest_Se_Å": [2.488, 2.492, 2.496, 2.502, 2.507]}, "charge_0": {"change_in_formation_energy_meV": [52, 27, 0, -30, -62], "mean_distance_from_Ti_to_its_4_nearest_Se_Å": [2.563, 2.57, 2.577, 2.583, 2.59]}, "(+2/+1)_above_the_valence_band_eV": [0.21, 0.267, 0.323, 0.284, 0.25], "(+1/0)_above_the_valence_band_eV": [1.336, 1.356, 1.374, 1.331, 1.295]}, "uniaxial_stress_along_[1 1 0]_unless_another_is_named": {"strain_%": [-1.0, 0.0, 1.0], "stress_GPa": [-0.81, 0.0, 0.78], "volume_change_per_unit_strain": 0.43, "band_gap_eV": [2.31, 2.338, 2.292], "rise_of_the_valence_top_beyond_its_mean_slope_meV": [45, 0, 26], "what_spin–orbit_coupling_would_add_to_that_rise_meV": [-20, 0, -5], "charge_+2": {"change_in_formation_energy_meV": [112, 0, 26], "the_same_at_the_conduction_band_meV": [56, 0, -66], "mean_distance_from_Ti_to_its_4_nearest_Se_Å": [2.407, 2.409, 2.41]}, "charge_+1": {"direction": ["[1 1 0]", null, "[1 0 -1]"], "change_in_formation_energy_meV": [53, 0, 6], "the_same_at_the_conduction_band_meV": [25, 0, -39], "mean_distance_from_Ti_to_its_4_nearest_Se_Å": [2.494, 2.496, 2.499]}, "charge_0": {"change_in_formation_energy_meV": [14, 0, -15], "mean_distance_from_Ti_to_its_4_nearest_Se_Å": [2.573, 2.577, 2.58]}, "(+2/+1)_above_the_valence_band_eV": [0.265, 0.323, 0.304], "(+1/0)_above_the_valence_band_eV": [1.335, 1.374, 1.353]}}, "run_times": ["HSE06 relaxation and search for lower states of the perfect supercell, in the DFT code (256 atoms): 89 s on one H100.", "HSE06 relaxation and search for lower states, in the DFT code, 3 runs (256 atoms): 107 to 395 s each on one H100.", "HSE06 relaxations and searches for lower states under strain of the perfect supercell, in the DFT code, 5 runs (256 atoms): 170 to 333 s each on one H100.", "HSE06 relaxations and searches for lower states under strain, in the DFT code, 3 runs (256 atoms): 773 to 2,000 s each on one H100.", "DD-r²SCAN relaxation and search for lower states of the perfect supercell, in the DFT code (256 atoms): 132 s on one H100.", "DD-r²SCAN relaxation and search for lower states, in the DFT code, 3 runs (256 atoms): 151 to 354 s each on one H100.", "r²SCAN relaxation and search for lower states of the perfect supercell, in the DFT code (256 atoms): 343 s on 32 vCPUs (Intel Xeon).", "r²SCAN relaxation and search for lower states, in the DFT code, 3 runs (256 atoms): 769 to 2,166 s each on 32 vCPUs (AMD EPYC 9755)."]}